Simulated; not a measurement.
{"subject": "Diffusion of In along the coincidence interface of Rh(111) with Al-terminated α-Al2O3(0001)", "series": ["Solutes and the host's own atoms diffusing along the coincidence interface of Rh(111) with Al-terminated α-Al2O3(0001), in which the moving element changes", "Diffusion of In along interfaces of Rh (fcc), in which the liner or cap changes"], "method": "Plane-wave PAW r²SCAN, at a cutoff of 540 eV, with no spin–orbit coupling, zero-point energy, tunnelling or entropy. The periodic cell has 164 sites and one defect, 9.3 Å from its images. Its size is fixed, as are the atoms at its second interface, 15.2 Å away through the Rh and 9.7 Å on the other side. The perfect crystal's cell has 108 sites, and meshes that are about as dense. A learned potential proposed the defect's forms and the hops between them, some of several atoms at once, from 4.5 Å into the Rh, where heights are negative, to 1.0 Å beyond the interface. The guest wasn't tried on the sites of the Al2O3 or inside that, where it may lie lower. An optimiser of ours then relaxed on r²SCAN's forces the forms that might be lowest, and the forms and saddles of the lowest routes, aiming at 0.03 eV/Å, on 6 k-points and with a Gaussian smearing of 0.25 eV. Those runs had no spin. It passed by those of the host's hops that the potential, corrected by the case's DFT results, put about 0.3 eV or more under their route's top. Hops in which atoms pass from site to site in a ring round the cell were left out. Each relaxed hop was traced from end to end, in steps that move no atom by more than about 1 Å, so a short one may have no points but its ends and its top. No frequencies were calculated. Each energy is a single point on 33 k-points, with a search for lower electronic states, extrapolated from a smearing of 0.15 eV. There the program solves a few k-points and interpolates to the rest, and the search's trials take a coarser mesh. The other methods are such single points on r²SCAN's deciding structures, on 33 k-points, scaled to their own volume of Rh: PBEsol (510 eV, lengths × 0.9943) and RPBE (510 eV, lengths × 1.0142). Lengths, charges and moments are r²SCAN's. A route is a chain of hops that carries In on without end, at least partly along the named direction, and its migration barrier is its highest point over that defect's lowest form. A guest and its vacancy or extra atom travel together, within about half the cell's width, so routes on which they part are left out. Each activation energy counts from the lowest state in its own cell, so where the interface binds the mover it can have a higher one than the crystal and still carry more. An activation energy adds the cost of forming that defect from the lowest state of In in the same cell, with the host's atoms taken from or given to the perfect crystal.", "known_errors": "In random cases without a gap, a second search, twice as hard and on another potential, changed the easiest direction's value by 0.03 eV on average (2% of the mean value), and by over 0.1 eV in 4 of 32, and the other direction's by 0.02 eV on average (1% of the mean value), and by over 0.1 eV in 3 of 32. In tests, mostly of metals' grain boundaries, a new search in a cell of about twice the area changed the easiest direction's value by 0.15 eV on average (8% of the mean value), and by over 0.1 eV in 7 of 12, and the other direction's by 0.13 eV on average (6% of the mean value), and by over 0.1 eV in 3 of 11. One ordered boundary or interface at 0 K isn't a real one, which is more disordered and has many routes.", "lab_check": "This sort missed its lab check, of activation energies along wires' interfaces. Differences between liners or caps were off by 0.39 eV, or 128% of their measured size. Real liners and caps are often amorphous, and ours are crystals.", "clean_interface": {"method": "r²SCAN", "surface_cells_of_wire_and_partner": [3, 1], "angle_between_their_shortest_lattice_vectors_deg": 30.0, "wire_strain_percent": 0, "partner_principal_strains_percent": [-2.2, -2.2], "wire_thickness_A": 15.2, "partner_thickness_A": 9.7, "wire_atoms_in_a_full_layer": 12, "wire_atoms_added_at_the_interface": 0, "wires_outer_layers": [{"atoms": 12, "spacing_from_the_partners_first_layer_A": 1.94}], "pairs_across_the_interface": {"Rh-Al": {"shortest_A": 2.54, "within_3.16_A": {"pairs_per_nm2": 16.0, "mean_A": 2.54}}, "Rh-O": {"shortest_A": 2.33, "within_2.5_A": {"pairs_per_nm2": 16.0, "mean_A": 2.33}}}, "work_of_separation_J_m2": 1.43, "work_of_parting_one_layer_within_the_wire_J_m2": 4.7, "found_by": "learned potentials' searches over translations and the number of the wire's atoms, with the lowest forms relaxed in r²SCAN. The orientation and termination were chosen, and the interface was kept sharp.", "works_between_the_materials": "They're of this form in a slab with the oxide's far face bare, since a second interface raises them."}, "in_the_perfect_crystal": [{"defect": "In on a site", "searched": {"PET-MAD": {"starts": 5, "forms": 1}, "r²SCAN": {"forms": 1}}, "forms": [{"form": "A", "In": {"neighbours_A": {"Rh": [2.73, 2.74, 2.74, 2.74, 2.74, 2.74, 2.74, 2.74, 2.74, 2.74, 2.74, 2.74]}, "next_atom_beyond_those_A": 3.79, "Voronoi_volume_A3": 14.5, "from_the_nearest_Rh_site_A": 0.0, "Bader_charge_e": 0.82}, "over_the_lowest_form_eV": {"r²SCAN": 0.0}}], "lowest_form_over_the_lowest_state_of_In_here_eV": {"r²SCAN": 0.0, "PBEsol": 0.0, "RPBE": 0.0}}, {"defect": "In in place of Rh, with one Rh vacancy", "searched": {"PET-MAD": {"starts": 20, "forms": 4, "paths": 9}, "r²SCAN": {"forms": 2, "paths": 2, "further_tops_looked_at": 1}}, "forms": [{"form": "A", "In": {"neighbours_A": {"Rh": [2.68, 2.68, 2.68, 2.68, 2.73, 2.73, 2.8, 2.8, 2.8, 2.8, 2.86]}, "next_atom_beyond_those_A": 3.65, "Voronoi_volume_A3": 15.9, "from_the_nearest_Rh_site_A": 0.16, "Bader_charge_e": 0.8}, "emptiest_Rh_site_before_it_was_emptied": {"neighbours_A": {"Rh": [2.69, 2.69, 2.69, 2.69, 2.69, 2.69, 2.69, 2.69, 2.69, 2.69, 2.69, 2.69]}, "next_atom_beyond_those_A": 3.8, "Voronoi_volume_A3": 13.7}, "nearest_atom_to_that_site_now_A": 2.53, "In_to_that_A": 2.53, "over_the_lowest_form_eV": {"r²SCAN": 0.0}}, {"form": "B", "In": {"neighbours_A": {"Rh": [2.73, 2.73, 2.73, 2.73, 2.73, 2.74, 2.74, 2.74, 2.74, 2.74, 2.76, 2.76]}, "next_atom_beyond_those_A": 3.78, "Voronoi_volume_A3": 14.5, "from_the_nearest_Rh_site_A": 0.01, "Bader_charge_e": 0.81}, "emptiest_Rh_site_before_it_was_emptied": {"neighbours_A": {"Rh": [2.69, 2.69, 2.69, 2.69, 2.69, 2.69, 2.69, 2.69, 2.69, 2.69, 2.69, 2.69]}, "next_atom_beyond_those_A": 3.8, "Voronoi_volume_A3": 13.7}, "nearest_atom_to_that_site_now_A": 2.6, "In_to_that_A": 4.64, "over_the_lowest_form_eV": {"r²SCAN": 0.25}}], "lowest_form_over_the_lowest_state_of_In_here_eV": {"r²SCAN": 1.55, "PBEsol": 1.75, "RPBE": 1.43}, "main_hops": [{"hop": 1, "between_forms": ["A", "A"], "atoms_that_move_A": [["In", 2.37]], "In_at_the_top": {"neighbours_A": {"Rh": [2.51, 2.51, 2.51, 2.51, 2.97, 2.97, 2.97, 2.97]}, "next_atom_beyond_those_A": 3.53, "Voronoi_volume_A3": 17.9, "Bader_charge_e": 0.83}, "top_over_its_two_ends_eV": {"r²SCAN": [0.83, 0.83]}, "top_over_the_lowest_form_eV": {"r²SCAN": 0.83}}, {"hop": 2, "between_forms": ["A", "B"], "atoms_that_move_A": [["Rh", 2.57]], "Rh_at_the_top": {"neighbours_A": {"Rh": [2.46, 2.46, 2.46, 2.47]}, "next_atom_beyond_those_A": 2.9, "Voronoi_volume_A3": 17.2, "Bader_charge_e": 0.06}, "top_over_its_two_ends_eV": {"r²SCAN": [1.88, 1.63]}, "top_over_the_lowest_form_eV": {"r²SCAN": 1.88}}], "lowest_route_in_any_direction": {"hops_in_a_repeat": 7, "repeat_A": 2.69, "highest_hop": 2, "migration_barrier_eV": {"r²SCAN": 1.88, "PBEsol": 2.02, "RPBE": 1.74}}}, {"defect": "In as an interstitial, or on a site beside an interstitial Rh atom", "not_calculated": "The learned potential put this defect's forms, and any routes that it found, over 1 eV above another's."}], "at_the_interface": [{"defect": "In on a site", "searched": {"PET-MAD": {"starts": 20, "forms": 4}, "r²SCAN": {"forms": 3}}, "forms": [{"form": "A", "In": {"height_A": -3.05, "neighbours_A": {"Rh": [2.73, 2.73, 2.73, 2.73, 2.73, 2.73, 2.73, 2.73, 2.73, 2.79, 2.79, 2.79]}, "next_atom_beyond_those_A": 3.66, "Voronoi_volume_A3": 14.6, "from_the_nearest_Rh_site_A": 0.08, "moment_muB": -0.0}, "over_the_lowest_form_eV": {"r²SCAN": 0.0}}, {"form": "B", "In": {"height_A": -3.15, "neighbours_A": {"Rh": [2.71, 2.71, 2.71, 2.72, 2.72, 2.72, 2.72, 2.72, 2.72, 2.73, 2.73, 2.73]}, "next_atom_beyond_those_A": 3.78, "Voronoi_volume_A3": 14.2, "from_the_nearest_Rh_site_A": 0.01, "moment_muB": -0.0}, "over_the_lowest_form_eV": {"r²SCAN": 0.09}}, {"form": "C", "In": {"height_A": -0.93, "neighbours_A": {"O": [2.35], "Rh": [2.67, 2.67, 2.69, 2.69, 2.75, 2.76, 2.79, 2.8, 2.8], "Al": [2.72]}, "next_atom_beyond_those_A": 3.43, "Voronoi_volume_A3": 14.5, "from_the_nearest_Rh_site_A": 0.04, "Bader_charge_e": 0.84, "moment_muB": -0.0}, "over_the_lowest_form_eV": {"r²SCAN": 0.09}}]}, {"defect": "In in place of Rh, with one Rh vacancy", "searched": {"PET-MAD": {"starts": 82, "forms": 65, "paths": 201}, "r²SCAN": {"forms": 13, "paths": 6, "further_tops_looked_at": 7}}, "forms": [{"form": "A", "In": {"height_A": -0.76, "neighbours_A": {"O": [2.19]}, "next_atom_beyond_those_A": 2.64, "Voronoi_volume_A3": 16.1, "from_the_nearest_Rh_site_A": 0.3, "Bader_charge_e": 0.97, "moment_muB": -0.0}, "emptiest_Rh_site_before_it_was_emptied": {"height_A": -0.97, "neighbours_A": {"O": [2.33], "Al": [2.54], "Rh": [2.61, 2.61, 2.62, 2.62, 2.66, 2.67, 2.71, 2.84, 2.84]}, "next_atom_beyond_those_A": 3.47, "Voronoi_volume_A3": 13.5}, "nearest_atom_to_that_site_now_A": 2.32, "In_to_that_A": 2.42, "host_atoms_well_off_their_sites": 1, "over_the_lowest_form_eV": {"r²SCAN": 0.0}}, {"form": "B", "In": {"height_A": -0.77, "neighbours_A": {"O": [2.2]}, "next_atom_beyond_those_A": 2.66, "Voronoi_volume_A3": 16.1, "from_the_nearest_Rh_site_A": 0.27, "Bader_charge_e": 0.96, "moment_muB": -0.0}, "emptiest_Rh_site_before_it_was_emptied": {"height_A": -0.97, "neighbours_A": {"O": [2.33], "Al": [2.54], "Rh": [2.61, 2.61, 2.62, 2.62, 2.66, 2.67, 2.71, 2.84, 2.84]}, "next_atom_beyond_those_A": 3.47, "Voronoi_volume_A3": 13.5}, "nearest_atom_to_that_site_now_A": 2.31, "In_to_that_A": 2.46, "host_atoms_well_off_their_sites": 1, "over_the_lowest_form_eV": {"r²SCAN": 0.02}}, {"form": "C", "In": {"height_A": -0.79, "neighbours_A": {"O": [2.2]}, "next_atom_beyond_those_A": 2.64, "Voronoi_volume_A3": 16.0, "from_the_nearest_Rh_site_A": 0.18, "Bader_charge_e": 0.95, "moment_muB": -0.0}, "emptiest_Rh_site_before_it_was_emptied": {"height_A": -0.97, "neighbours_A": {"O": [2.33], "Al": [2.54], "Rh": [2.61, 2.61, 2.62, 2.62, 2.66, 2.67, 2.71, 2.84, 2.84]}, "next_atom_beyond_those_A": 3.47, "Voronoi_volume_A3": 13.5}, "nearest_atom_to_that_site_now_A": 2.34, "In_to_that_A": 2.59, "host_atoms_well_off_their_sites": 1, "over_the_lowest_form_eV": {"r²SCAN": 0.09}}, {"form": "D", "In": {"height_A": -0.91, "neighbours_A": {"O": [2.33], "Rh": [2.61, 2.63, 2.69, 2.75, 2.76, 2.88, 2.88, 2.99], "Al": [2.77]}, "next_atom_beyond_those_A": 3.31, "Voronoi_volume_A3": 16.0, "from_the_nearest_Rh_site_A": 0.21, "Bader_charge_e": 0.86, "moment_muB": -0.0}, "emptiest_Rh_site_before_it_was_emptied": {"height_A": -0.97, "neighbours_A": {"O": [2.33], "Al": [2.54], "Rh": [2.61, 2.61, 2.62, 2.62, 2.66, 2.67, 2.71, 2.84, 2.84]}, "next_atom_beyond_those_A": 3.47, "Voronoi_volume_A3": 13.5}, "nearest_atom_to_that_site_now_A": 2.39, "In_to_that_A": 2.42, "over_the_lowest_form_eV": {"r²SCAN": 0.88}}], "main_hops": [{"hop": 1, "between_forms": ["B", "D"], "atoms_that_move_A": [["In", 2.26], ["Al", 1.23]], "In_at_the_top": {"height_A": -0.91, "neighbours_A": {"O": [2.34], "Rh": [2.59, 2.61, 2.68, 2.75, 2.77, 2.93, 2.93, 3.06], "Al": [2.75]}, "next_atom_beyond_those_A": 3.29, "Voronoi_volume_A3": 16.3, "Bader_charge_e": 0.87, "moment_muB": -0.0}, "top_over_its_two_ends_eV": {"r²SCAN": [1.34, 0.48]}, "top_over_the_lowest_form_eV": {"r²SCAN": 1.36}}, {"hop": 2, "between_forms": ["one that isn't listed", "one that isn't listed"], "atoms_that_move_A": [["Rh", 2.59]], "Rh_at_the_top": {"height_A": -1.95, "neighbours_A": {"Rh": [2.51, 2.51, 2.52, 2.55, 2.78, 2.93, 2.98], "Al": [2.76], "In": [2.9]}, "next_atom_beyond_those_A": 3.47, "Voronoi_volume_A3": 16.9, "Bader_charge_e": -0.15, "moment_muB": 0.07}, "top_over_the_lowest_form_eV": {"r²SCAN": 1.7}}, {"hop": 3, "between_forms": ["A", "one that isn't listed"], "atoms_that_move_A": [["Rh", 2.62]], "Rh_at_the_top": {"height_A": -1.08, "neighbours_A": {"Rh": [2.43, 2.43, 2.73, 2.83], "In": [2.54], "Al": [2.65], "O": [2.79, 2.81]}, "next_atom_beyond_those_A": 3.34, "Voronoi_volume_A3": 16.7, "Bader_charge_e": -0.12, "moment_muB": 0.15}, "top_over_the_lowest_form_eV": {"r²SCAN": 1.8}}, {"hop": 4, "between_forms": ["B", "C"], "atoms_that_move_A": [["Rh", 2.62]], "Rh_at_the_top": {"height_A": -1.1, "neighbours_A": {"Rh": [2.42, 2.43, 2.73, 2.85], "In": [2.54], "Al": [2.67], "O": [2.85, 2.86]}, "next_atom_beyond_those_A": 3.32, "Voronoi_volume_A3": 16.9, "Bader_charge_e": -0.13, "moment_muB": 0.17}, "top_over_its_two_ends_eV": {"r²SCAN": [1.8, 1.73]}, "top_over_the_lowest_form_eV": {"r²SCAN": 1.82}}], "lowest_route_along_[-101]": {"hops_in_a_repeat": 10, "repeat_A": {"[-101]": 4.03, "[1-21]": 2.33}, "highest_hop": 4, "migration_barrier_eV": {"r²SCAN": 1.82, "PBEsol": 1.9, "RPBE": 1.65}}, "lowest_route_along_[1-21]": {"hops_in_a_repeat": 10, "repeat_A": {"[-101]": 4.03, "[1-21]": 2.33}, "highest_hop": 4, "migration_barrier_eV": {"r²SCAN": 1.82, "PBEsol": 1.9, "RPBE": 1.65}}}, {"defect": "In as an interstitial, or on a site beside an interstitial Rh atom", "not_calculated": "The learned potential put this defect's forms, and any routes that it found, over 1 eV above another's."}], "no_result": "These searches give no activation energy along the interface, since its energies there include the clean cell's own gain.", "run_times": ["search for forms and paths on the learned potential PET-MAD, 14 runs (107 to 164 atoms): 2 to 3,363 s each on 8 vCPUs (AMD EPYC, Intel Xeon).", "search for forms and paths on the learned potential PET-MAD, 2 runs (163 to 165 atoms): 1,016 to 9,808 s each on 16 vCPUs (AMD EPYC).", "force constants on the learned potential PET-MAD, from which DFT's optimiser starts, 8 runs (163 to 164 atoms): 50 to 339 s each on 8 vCPUs (AMD EPYC, Intel Xeon).", "r²SCAN relaxations of forms, paths and saddles in the DFT code, 10 runs (163 to 164 atoms): 17 to 137 s each on one H100.", "r²SCAN single point, with a search for lower electronic states, in the DFT code, 16 runs (107 to 164 atoms): 39 to 130 s each on one H100.", "PBEsol stresses of the perfect crystal, for its lattice, in the DFT code (1 atoms): 6 s on 16 vCPUs (AMD EPYC).", "PBEsol single point, with a search for lower electronic states, in the DFT code, 9 runs (107 to 164 atoms): 22 to 43 s each on one H100.", "RPBE stresses of the perfect crystal, for its lattice, in the DFT code (1 atoms): 5 s on 16 vCPUs (AMD EPYC).", "RPBE single point, with a search for lower electronic states, in the DFT code, 9 runs (107 to 164 atoms): 24 to 37 s each on one H100.", "r²SCAN single point, with a search for lower electronic states, in the DFT code, 2 runs (108 to 164 atoms): 37 to 96 s each on one H200.", "PBEsol single point, with a search for lower electronic states, in the DFT code (164 atoms): 34 s on one H200.", "RPBE single point, with a search for lower electronic states, in the DFT code (164 atoms): 40 s on one H200.", "r²SCAN relaxations of forms, paths and saddles in the DFT code, 5 runs (107 to 108 atoms): 222 to 755 s each on 8 vCPUs (AMD EPYC, AMD EPYC 9755)."]}